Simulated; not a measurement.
{"series": "Ordered monolayers: R = phenyl; bare Ag(111); 3.47 molecules per nm²", "what_changes": "the head", "about": "These values are gathered from the members' own records, and the series may have further members that aren't given here. A pair of members is compared in the methods that have both. The methods disagree on it if two put it in opposite orders, each by more than any stated margin, and it's otherwise too close to tell if one is within that margin. Signs are counted likewise. A percentage is null where the mean size is within the margin. Agreement between methods doesn't show that they're right.", "quantities": [{"quantity": "the energy of the equation, per molecule, in eV", "methods_and_checks": ["Plane-wave PAW DFT in VASP 6.6.1, at 0 K with no vibrations. rev-vdW-DF2 relaxed the structures, and r²SCAN+rVV10, optB88-vdW and BEEF-vdW are single points on those. These calculations missed our marks against measured monolayers, as their changes of work function are off by 69 to 87%, mostly too negative, and their energies are unchecked. A second, harder search of 55 random layers found a packing over 0.1 eV lower for 3 of them, by up to 0.3 eV (16%). It moved their changes of work function, which depend strongly on the packing, by about 0.14 eV (12%) on average, and by up to 1.6 eV."], "members": [{"member": "R–COOH → RCOO* + ½ H₂", "rev-vdW-DF2": -0.48, "r²SCAN+rVV10": -0.72, "optB88-vdW": -0.69, "BEEF-vdW": -0.31}, {"member": "R–C≡CH → RCC* + ½ H₂", "rev-vdW-DF2": -0.32, "r²SCAN+rVV10": -0.5, "optB88-vdW": -0.42, "BEEF-vdW": 0.06}, {"member": "R–OH → RO* + ½ H₂", "rev-vdW-DF2": -0.12, "r²SCAN+rVV10": -0.36, "optB88-vdW": -0.3, "BEEF-vdW": 0.3}, {"member": "R–PO(OH)₂ → RPO₃* + H₂", "rev-vdW-DF2": -0.21, "r²SCAN+rVV10": -0.56, "optB88-vdW": -0.54, "BEEF-vdW": -0.06}, {"member": "R–PO(OH)₂ → RPO₃H* + ½ H₂", "rev-vdW-DF2": -1.32, "r²SCAN+rVV10": -1.62, "optB88-vdW": -1.58, "BEEF-vdW": -0.97}, {"member": "R–SH → RS* + ½ H₂", "rev-vdW-DF2": -1.0, "r²SCAN+rVV10": -1.19, "optB88-vdW": -1.13, "BEEF-vdW": -0.54}, {"member": "R–SO₃H → RSO₃* + ½ H₂", "rev-vdW-DF2": -1.02, "r²SCAN+rVV10": -1.34, "optB88-vdW": -1.26, "BEEF-vdW": -0.81}], "agreement": {"margin": 0.1, "all methods": {"on_each_member's_sign": {"agree": 4, "disagree": 1, "too_close_to_tell": 2}, "on_each_pair's_order": {"agree": 18, "disagree": 1, "too_close_to_tell": 2}}, "r²SCAN+rVV10 against rev-vdW-DF2": {"on_each_member's_sign": {"agree": 7, "disagree": 0}, "on_each_pair's_order": {"agree": 18, "disagree": 0, "too_close_to_tell": 3}, "mean_difference": -0.26, "mean_absolute_difference_as_percent_of_the_mean_size": 40.7, "mean_absolute_difference_in_changes_between_members_as_percent_of_their_mean_size": 14.1}, "optB88-vdW against rev-vdW-DF2": {"on_each_member's_sign": {"agree": 7, "disagree": 0}, "on_each_pair's_order": {"agree": 18, "disagree": 1, "too_close_to_tell": 2}, "mean_difference": -0.207, "mean_absolute_difference_as_percent_of_the_mean_size": 32.4, "mean_absolute_difference_in_changes_between_members_as_percent_of_their_mean_size": 17.1}, "BEEF-vdW against rev-vdW-DF2": {"on_each_member's_sign": {"agree": 4, "disagree": 1, "too_close_to_tell": 2}, "on_each_pair's_order": {"agree": 18, "disagree": 1, "too_close_to_tell": 2}, "mean_difference": 0.306, "mean_absolute_difference_as_percent_of_the_mean_size": 47.9, "mean_absolute_difference_in_changes_between_members_as_percent_of_their_mean_size": 27.1}}}, {"quantity": "the change of work function, in eV", "methods_and_checks": ["Plane-wave PAW DFT in VASP 6.6.1, at 0 K with no vibrations. rev-vdW-DF2 relaxed the structures, and r²SCAN+rVV10, optB88-vdW and BEEF-vdW are single points on those. These calculations missed our marks against measured monolayers, as their changes of work function are off by 69 to 87%, mostly too negative, and their energies are unchecked. A second, harder search of 55 random layers found a packing over 0.1 eV lower for 3 of them, by up to 0.3 eV (16%). It moved their changes of work function, which depend strongly on the packing, by about 0.14 eV (12%) on average, and by up to 1.6 eV."], "members": [{"member": "R–COOH → RCOO* + ½ H₂", "rev-vdW-DF2": -0.61, "r²SCAN+rVV10": -0.56, "optB88-vdW": -0.58, "BEEF-vdW": -0.41}, {"member": "R–C≡CH → RCC* + ½ H₂", "rev-vdW-DF2": -1.19, "r²SCAN+rVV10": -1.17, "optB88-vdW": -1.16, "BEEF-vdW": -1.0}, {"member": "R–OH → RO* + ½ H₂", "rev-vdW-DF2": -0.06, "r²SCAN+rVV10": 0.03, "optB88-vdW": -0.02, "BEEF-vdW": 0.15}, {"member": "R–PO(OH)₂ → RPO₃* + H₂", "rev-vdW-DF2": -0.03, "r²SCAN+rVV10": 0.13, "optB88-vdW": 0.02, "BEEF-vdW": 0.26}, {"member": "R–PO(OH)₂ → RPO₃H* + ½ H₂", "rev-vdW-DF2": -0.72, "r²SCAN+rVV10": -0.68, "optB88-vdW": -0.69, "BEEF-vdW": -0.52}, {"member": "R–SH → RS* + ½ H₂", "rev-vdW-DF2": -0.38, "r²SCAN+rVV10": -0.29, "optB88-vdW": -0.34, "BEEF-vdW": -0.17}, {"member": "R–SO₃H → RSO₃* + ½ H₂", "rev-vdW-DF2": -1.12, "r²SCAN+rVV10": -1.1, "optB88-vdW": -1.1, "BEEF-vdW": -0.9}], "agreement": {"margin": 0.3, "all methods": {"on_each_member's_sign": {"agree": 4, "disagree": 0, "too_close_to_tell": 3}, "on_each_pair's_order": {"agree": 17, "disagree": 0, "too_close_to_tell": 4}}, "r²SCAN+rVV10 against rev-vdW-DF2": {"on_each_member's_sign": {"agree": 4, "disagree": 0, "too_close_to_tell": 3}, "on_each_pair's_order": {"agree": 17, "disagree": 0, "too_close_to_tell": 4}, "mean_difference": 0.0671, "mean_absolute_difference_as_percent_of_the_mean_size": 11.4, "mean_absolute_difference_in_changes_between_members_as_percent_of_their_mean_size": 10.3}, "optB88-vdW against rev-vdW-DF2": {"on_each_member's_sign": {"agree": 5, "disagree": 0, "too_close_to_tell": 2}, "on_each_pair's_order": {"agree": 17, "disagree": 0, "too_close_to_tell": 4}, "mean_difference": 0.0343, "mean_absolute_difference_as_percent_of_the_mean_size": 5.8, "mean_absolute_difference_in_changes_between_members_as_percent_of_their_mean_size": 2.0}, "BEEF-vdW against rev-vdW-DF2": {"on_each_member's_sign": {"agree": 4, "disagree": 0, "too_close_to_tell": 3}, "on_each_pair's_order": {"agree": 17, "disagree": 0, "too_close_to_tell": 4}, "mean_difference": 0.217, "mean_absolute_difference_as_percent_of_the_mean_size": 37.0, "mean_absolute_difference_in_changes_between_members_as_percent_of_their_mean_size": 5.9}}}]}